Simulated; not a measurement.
{"series": "Adsorption of the hydrides of Si, P, S and Cl on fluorinated β-Ga₂O₃(010), with 2.9 terminal F and 8.7 bridging F per nm², beyond DFT", "what_changes": "the element", "about": "These values are gathered from the members' own records, and the series may have further members that aren't given here. A pair of members is compared in the methods that have both. The methods disagree on it if two put it in opposite orders, each by more than any stated margin, and it's otherwise too close to tell if one is within that margin. Signs are counted likewise. A percentage is null where the mean size is within the margin. Agreement between methods doesn't show that they're right.", "quantities": [{"quantity": "adsorption energy, in eV", "methods_and_checks": ["Plane-wave PAW DFT, with one adsorbate in a periodic slab's cell. A learned potential proposed the poses, r²SCAN+rVV10 relaxed the best, and the other functionals took its lowest structure, which they relaxed again on metals and left as it was elsewhere, so another form may be lower in them. Each value is for the lowest structure found in which the adsorbate stays whole, counted from the clean slab and the free adsorbate, and is negative for binding. A member that reacted in every start, or in effect in its lowest structure, is missing. Reactions weren't searched for and no barrier was calculated, so a member with no remark on a lower product may be only metastable too. Members can also differ in their cell, as each one's coverage shows, and unlike surfaces in their slab's thickness and in how fully they're ended. The methods beyond DFT are single points on r²SCAN+rVV10's structures. The RPA takes the whole slab and PBEsol's orbitals, and rSE adds renormalised single excitations. A CCSD(T)-corrected value is RPA+rSE's on the slab, or failing that r²SCAN+rVV10's, plus CCSD(T)'s difference from it on a capped cluster."], "members": [{"member": "SiH4", "note": "0.7 per nm²; H bonded to the surface's Ga at 1.82 Å; counted from a metastable form of the clean slab; in r²SCAN+rVV10 its class is unchecked against measurements; in RPA+rSE its class is unchecked against measurements", "RPA+rSE": -0.56, "RPA": -0.44, "r²SCAN+rVV10": -0.64, "rev-vdW-DF2": -0.53, "RPBE-D3": -0.43, "HSE06-D3": -0.62, "ωB97M-V": -0.59}, {"member": "H2S", "note": "0.7 per nm²; S bonded to the surface's Ga at 2.38 Å, hydrogen-bonded; counted from a metastable form of the clean slab; in r²SCAN+rVV10 its class is unchecked against measurements; in RPA+rSE its class is unchecked against measurements", "RPA+rSE": -1.11, "RPA": -1.02, "r²SCAN+rVV10": -1.27, "rev-vdW-DF2": -1.13, "RPBE-D3": -0.96, "HSE06-D3": -1.25, "ωB97M-V": -1.12}, {"member": "HCl", "note": "0.7 per nm²; Cl bonded to the surface's Ga at 2.32 Å, hydrogen-bonded, with 1 Cl–H bond much stretched; counted from a metastable form of the clean slab; in r²SCAN+rVV10 its class is unchecked against measurements; its own record has a doubt; in RPA+rSE its class is unchecked against measurements", "RPA+rSE": -0.79, "RPA": -0.72, "r²SCAN+rVV10": -1.05, "rev-vdW-DF2": -0.88, "RPBE-D3": -0.67, "HSE06-D3": -0.96, "ωB97M-V": -0.87}], "agreement": {"margin": 0.05, "all methods": {"on_each_member's_sign": {"agree": 3, "disagree": 0}, "on_each_pair's_order": {"agree": 3, "disagree": 0}}, "RPA against RPA+rSE": {"on_each_member's_sign": {"agree": 3, "disagree": 0}, "on_each_pair's_order": {"agree": 3, "disagree": 0}, "mean_difference": 0.0933, "mean_absolute_difference_as_percent_of_the_mean_size": 11.4, "mean_absolute_difference_in_changes_between_members_as_percent_of_their_mean_size": 9.1}, "r²SCAN+rVV10 against RPA+rSE": {"on_each_member's_sign": {"agree": 3, "disagree": 0}, "on_each_pair's_order": {"agree": 3, "disagree": 0}, "mean_difference": -0.167, "mean_absolute_difference_as_percent_of_the_mean_size": 20.3, "mean_absolute_difference_in_changes_between_members_as_percent_of_their_mean_size": 32.7}, "rev-vdW-DF2 against RPA+rSE": {"on_each_member's_sign": {"agree": 3, "disagree": 0}, "on_each_pair's_order": {"agree": 3, "disagree": 0}, "mean_difference": -0.0267, "mean_absolute_difference_as_percent_of_the_mean_size": 5.7, "mean_absolute_difference_in_changes_between_members_as_percent_of_their_mean_size": 21.8}, "RPBE-D3 against RPA+rSE": {"on_each_member's_sign": {"agree": 3, "disagree": 0}, "on_each_pair's_order": {"agree": 3, "disagree": 0}, "mean_difference": 0.133, "mean_absolute_difference_as_percent_of_the_mean_size": 16.3, "mean_absolute_difference_in_changes_between_members_as_percent_of_their_mean_size": 5.5}, "HSE06-D3 against RPA+rSE": {"on_each_member's_sign": {"agree": 3, "disagree": 0}, "on_each_pair's_order": {"agree": 3, "disagree": 0}, "mean_difference": -0.123, "mean_absolute_difference_as_percent_of_the_mean_size": 15.0, "mean_absolute_difference_in_changes_between_members_as_percent_of_their_mean_size": 20.0}, "ωB97M-V against RPA+rSE": {"on_each_member's_sign": {"agree": 3, "disagree": 0}, "on_each_pair's_order": {"agree": 3, "disagree": 0}, "mean_difference": -0.04, "mean_absolute_difference_as_percent_of_the_mean_size": 4.9, "mean_absolute_difference_in_changes_between_members_as_percent_of_their_mean_size": 12.7}}}]}